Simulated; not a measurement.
{"formula": "Sr6Cr9O2S22", "space_group": "R-3", "property": "phonon spectrum", "method": {"name": "harmonic phonons by finite displacements in r²SCAN", "program": "The DFT code for the forces and phonopy 4.13 for the interpolation, with our own scripts for the force constants and sums", "known_error": "In our tests on crystals that r²SCAN makes magnetic metals, the highest optical frequency at Γ, without any longitudinal shift, was typically 4% from the measured one and at worst 19% (12 crystals), but it gave a stable ferromagnet (hcp Co) a large imaginary mode in two programs."}, "notes": ["The force constants are from frozen waves at 4 distinct wavevectors, on a superlattice that is at least 17 Å across. The softest waves were calculated again with more k-points.", "The electrons are smeared by 0.15 eV, which weakens any anomaly that comes from the Fermi surface.", "The sums over the modes are given whether or not the crystal survives to each temperature, and leave out anharmonicity, thermal expansion, the electrons' part and the spins' part.", "The k-points can move a metal's low modes far: in our tests a denser mesh raised one by half in one metal, and made a large imaginary one real in another.", "An instability that the Fermi surface causes between the calculated wavevectors could be missed, as could a weak one to a uniform strain.", "The Debye temperature is that of a Debye spectrum with the same mean frequency, and can lie far from the usual one, which rests on the sound waves.", "The dispersion's lines are in the reciprocal axes of the conventional cell, and run from Γ up to the wave that doubles the primitive cell. A point with * is interpolated, which is least sure for the lowest branches, and can make a real mode imaginary. Only the lowest and the highest modes are listed, and … stands for the rest.", "Wavevectors q are in the reciprocal axes of the conventional cell.", "The remaining notes are on the crystal's structure and ground state.", "Without a U, r²SCAN can turn an insulating sulfide or selenide with moments into a metal, as r²SCAN did GaV₄S₈ in our tests, though most such metals had no gap in HSE06 either.", "r²SCAN can give a metal moments that are too large, or that the real one lacks, and can choose the wrong order."], "caution": "The crystal's structure or ground state is in some doubt; see the notes after the results.", "structure": {"cell": {"a": 8.997, "c": 34.511}, "sites": [["Sr", "18f", 0.0285, 0.4011, 0.8887], ["Cr", "3a", 0, 0, 0], ["Cr", "6c", 0, 0, 0.1542], ["Cr", "18f", 0.0473, 0.8165, 0.6656], ["O", "6c", 0, 0, 0.2034], ["S", "6c", 0, 0, 0.3754], ["S", "6c", 0, 0, 0.4698], ["S", "18f", 0.0176, 0.2317, 0.1339], ["S", "18f", 0.0469, 0.8081, 0.2941], ["S", "18f", 0.0446, 0.8057, 0.0377]], "relaxed_in": "r²SCAN", "starting_structure": "a guess, made by putting other elements into another crystal's structure, and relaxing or resizing it with learned potentials"}, "values": {"has_imaginary_modes": false, "highest_frequency_cm-1": 761, "optical_frequencies_at_gamma_cm-1": [30, 30, 50, 50, 56, 71, 71, 73, 81, 81, 84, 85, 85, 88, 89, 89, 90, 99, 104, 110, 110, 113, 113, 114, 117, 119, 119, 123, 123, 133, 133, 133, 135, 135, 139, 139, 141, 143, 146, 146, 146, 152, 155, 155, 160, 168, 171, 172, 172, 181, 181, 183, 183, 204, 204, 204, 205, 205, 212, 236, 236, 239, 239, 247, 249, 249, 250, 250, 254, 263, 263, 264, 264, 265, 267, 273, 273, 274, 274, 279, 279, 286, 286, 286, 286, 290, 290, 290, 296, 297, 298, 303, 303, 307, 308, 311, 311, 319, 322, 328, 329, 329, 331, 331, 339, 356, 384, 458, 475, 475, 478, 478, 758, 761], "frequencies_at_zone_boundary_cm-1": {"q = (0, 0, 3/2)": [20, 20, 22, 22, 49, 49, 54, 54, 68, 68, 69, 74, 82, 82, 85, 88, 88, 89, 89, 93, 96, 101, 110, 110, 111, 111, 116, 119, 122, 122, 124, 124, 130, 130, 133, 133, 134, 134, 141, 141, 145, 148, 148, 148, 151, 156, 156, 161, 169, 170, 172, 172, 180, 180, 184, 184, 203, 203, 205, 206, 206, 212, 236, 236, 240, 240, 247, 249, 249, 250, 250, 254, 262, 262, 265, 265, 265, 267, 271, 271, 277, 277, 279, 279, 285, 285, 286, 286, 290, 290, 290, 296, 297, 298, 302, 302, 307, 308, 311, 311, 319, 323, 327, 329, 329, 332, 332, 338, 353, 386, 458, 475, 475, 478, 478, 758, 761], "q = (0, 1/2, 1)": [33, 43, 46, 48, 49, 53, 60, 63, 67, 68, 72, 74, 76, 76, 81, 83, 84, 89, 92, 93, 94, 96, 101, 102, 108, 113, 116, 117, 120, 122, 125, 127, 128, 129, 132, 133, 138, 139, 140, 141, 142, 143, 149, 149, 152, 154, 156, 158, 160, 167, 169, 177, 179, 186, 188, 192, 197, 200, 204, 207, 210, 213, 238, 238, 239, 243, 246, 249, 249, 252, 254, 257, 257, 259, 263, 263, 268, 271, 271, 272, 274, 277, 278, 280, 281, 283, 286, 288, 290, 291, 292, 295, 297, 300, 305, 305, 310, 311, 314, 319, 319, 322, 323, 326, 327, 330, 332, 335, 367, 382, 447, 473, 476, 481, 485, 760, 760], "q = (1/2, 0, 1/2)": [36, 38, 43, 48, 52, 52, 57, 67, 68, 68, 71, 72, 73, 81, 84, 87, 87, 88, 92, 93, 93, 97, 103, 104, 108, 109, 111, 119, 120, 122, 123, 125, 130, 130, 132, 135, 136, 139, 140, 141, 145, 145, 148, 149, 153, 154, 156, 157, 159, 166, 170, 177, 179, 185, 189, 192, 197, 200, 204, 207, 210, 212, 238, 238, 239, 243, 246, 249, 249, 252, 255, 257, 257, 259, 263, 265, 268, 268, 272, 272, 274, 275, 279, 280, 282, 283, 286, 288, 290, 291, 292, 295, 298, 300, 305, 305, 310, 311, 314, 319, 320, 323, 324, 325, 327, 330, 332, 334, 367, 382, 447, 473, 476, 481, 485, 760, 760]}, "dispersion_cm-1": {"(ζ, 0, 0)": {"ζ = 0": [0, 0, 0, 30, 30, 50, 50, 56, 71, 71, 73, 81, 81, 84, 85, 85, 88, 89, 89, 90, 99, 104, 110, 110, "…", 458, 475, 475, 478, 478, 758, 761], "ζ = 3/4*": [27, 35, 42, 46, 49, 52, 54, 59, 59, 66, 74, 76, 78, 81, 83, "…", 476, 480, 482, 759, 760], "ζ = 3/2": [33, 43, 47, 48, 49, 53, 60, 63, 67, 68, 72, 73, 76, 76, 81, 83, "…", 476, 481, 485, 760, 760]}, "(ζ, ζ, 0)": {"ζ = 0": [0, 0, 0, 30, 30, 50, 50, 56, 71, 71, 73, 81, 81, 84, 85, 85, 88, 89, 89, 90, 99, 104, 110, 110, "…", 458, 475, 475, 478, 478, 758, 761], "ζ = 1/3*": [36, 38, 46, 51, 53, 55, 59, 61, 65, 71, 71, 72, 75, 77, 81, "…", 474, 477, 477, 487, 760, 760], "ζ = 1/2": [33, 43, 47, 48, 49, 53, 60, 63, 67, 68, 72, 73, 76, 76, 81, 83, "…", 476, 481, 485, 760, 760]}, "(0, 0, ζ)": {"ζ = 0": [0, 0, 0, 30, 30, 50, 50, 56, 71, 71, 73, 81, 81, 84, 85, 85, 88, 89, 89, 90, 99, 104, 110, 110, "…", 458, 475, 475, 478, 478, 758, 761], "ζ = 3/4*": [11, 11, 27, 27, 32, 50, 50, 55, 69, 69, 70, 82, 82, 83, 85, 85, 87, 89, 89, 92, 95, 103, "…", 458, 475, 475, 478, 478, 758, 761], "ζ = 3/2": [20, 20, 22, 22, 49, 49, 54, 54, 68, 68, 69, 74, 82, 82, 85, 88, 88, 89, 89, 93, 96, 101, "…", 458, 475, 475, 478, 478, 758, 761]}}, "density_of_states": {"bin_width_cm-1": 40, "percent_of_modes": [2, 10, 13, 17, 7, 7, 16, 15, 6, 2, 0, 3, 1, 0, 0, 0, 0, 0, 1, 0]}, "mean_frequency_cm-1": 216, "mean_frequency_by_element_cm-1": {"Sr": 93, "Cr": 224, "O": 368, "S": 233}, "debye_temperature_of_the_mean_frequency_K": 415, "widest_gap_cm-1": 271, "branch_groups": [{"branches": 62, "range_cm-1": [0, 213], "kinetic_energy_percent": {"S": 45, "Sr": 29, "Cr": 25}}, {"branches": 46, "range_cm-1": [236, 339], "kinetic_energy_percent": {"S": 73, "Cr": 20}}, {"branches": 2, "range_cm-1": [353, 386], "kinetic_energy_percent": {"S": 78, "Cr": 13}}, {"branches": 1, "range_cm-1": [446, 458], "kinetic_energy_percent": {"S": 92}}, {"branches": 4, "range_cm-1": [473, 487], "kinetic_energy_percent": {"S": 53, "Cr": 47}}, {"branches": 2, "range_cm-1": [758, 761], "kinetic_energy_percent": {"O": 72, "Cr": 27}}], "zero_point_energy_meV_per_atom": 40.2, "vibrational_free_energy_meV_per_atom": {"50 K": 40, "100 K": 36, "200 K": 20, "298 K": -6, "600 K": -128, "1000 K": -347}, "vibrational_entropy_J_per_K_mol_atoms": {"50 K": 3.2, "100 K": 9.7, "200 K": 21.3, "298 K": 29.8, "600 K": 46.2, "1000 K": 58.7}, "isochoric_heat_capacity_J_per_K_mol_atoms": {"50 K": 5.9, "100 K": 13.1, "200 K": 20.0, "298 K": 22.4, "600 K": 24.2, "1000 K": 24.7}, "isochoric_specific_heat_at_298_K_J_per_g_K": 0.504, "mean_on_site_force_constant_N_per_m": {"Sr": 54, "Cr": 210, "O": 177, "S": 121}, "rms_displacement_along_one_axis_at_298_K_Å": {"Sr": 0.136, "Cr": 0.102, "O": 0.121, "S": 0.113}, "rms_displacement_along_one_axis_at_0_K_Å": {"Sr": 0.051, "Cr": 0.046, "O": 0.066, "S": 0.055}, "rms_displacement_by_axis_at_298_K_Å": {"Sr": {"c": 0.115, "perpendicular to c": 0.146}, "Cr": {"c": 0.107, "perpendicular to c": 0.099}, "O": {"c": 0.101, "perpendicular to c": 0.13}, "S": {"c": 0.119, "perpendicular to c": 0.109}}}, "ground_state": {"method": "r²SCAN", "program": "dft", "energy_above_hull_meV_per_atom": 53, "magnetic_order": "ferromagnetic", "kind_of_order_is_decided_in_this_method": false}, "notes_on_the_results": {"notes": ["The zone's boundary is listed only where a wave doubles the cell. The softest mode there has 58% of its kinetic energy on Sr and 29% on S, and moves the atoms mostly perpendicular to c. S moves furthest.", "The forces are those of its calculated ferromagnetic order at 0 K.", "The remaining notes are on the crystal's structure and ground state.", "The magnetic order is undecided, since the lowest states are too close to rank with confidence.", "The Cr ions lie on a symmetry axis and, by a rough count from the net moment, may have their d level partly filled. Uniform strains that split it led to no clearly lower state, but no run started from a Jahn–Teller distortion that alternates from ion to ion. So r²SCAN could have missed a gap that needs such a distortion, or an order of the orbitals or charges.", "The ground state's Fermi level lies about 0.3 eV below a gap of about 1.0 eV, with 5 holes between them for every 39 atoms."]}, "run_times": {"this_property": ["r²SCAN single point, 42 runs (39 atoms, spin-polarised): from 88 s to 7.4 min (both of those: 128 k-points) on 16 vCPUs (AMD EPYC), summing to 3.1 h.", "r²SCAN single point, 220 runs (78 atoms, spin-polarised): from 3.8 min to 29 min (both of those: 64 k-points) on 32 vCPUs, summing to 29 h.", "phonopy, phonon spectrum and thermal properties from given force constants (39 atoms): 4 s on 4 vCPUs (AMD EPYC).", "phonopy, phonon density of states from given force constants (39 atoms): 2 s on 4 vCPUs (AMD EPYC).", "phonopy, phonon dispersion from given force constants (39 atoms): 1 s on 4 vCPUs (AMD EPYC).", "Together these used 964 vCPU-hours."]}}